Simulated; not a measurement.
{"series": "Selective deposition: RuCp₂ [bis(cyclopentadienyl)ruthenium] on a layer of each inhibitor on bare Cu(111)", "what_changes": "the inhibitor", "about": "These values are gathered from the members' own records, and the series may have further members that aren't given here. A pair of members is compared in the methods that have both. The methods disagree on it if two put it in opposite orders, each by more than any stated margin, and it's otherwise too close to tell if one is within that margin. Signs are counted likewise. A percentage is null where the mean size is within the margin. Agreement between methods doesn't show that they're right.", "quantities": [{"quantity": "the whole precursor's adsorption energy on the full layer, in eV", "methods_and_checks": ["Plane-wave PAW DFT on slabs in the DFT code. Learned potentials proposed the structures, r²SCAN+rVV10 converged them, and any other method is a single point on those. Energies have no zero-point terms. Each member has the fastest of its searched reactions, by transition-state theory at 250 °C and 10 Pa, so the sort can change along the series. A product can fall back until its by-product leaves, or until a further step uses it up, which is assumed to take a second. An H atom that splits off an arriving molecule on a metal is assumed not to return. The layer is one packing in a small periodic cell, on an ideal slab, and a missing molecule repeats in every cell. A real layer has a range of gaps, and boundaries and dirt, and can spread aside to make room. A co-reactant can also change it, as by hydrolysing a silane's remaining ligands. So these numbers don't say whether a real film grows. No barrier in a layer has been checked against a measurement. Forty cases on layers were searched again, from another seed and with twice the effort. In r²SCAN+rVV10, 76 bound states moved by 0.06 eV on average (5% of the binding), and three were lower by 0.2 to 0.9 eV. 126 reactions' tops moved by 0.15 eV (13% of their mean distance from the gas's level): 12 were lower by 0.2 to 1.3 eV, and 14 higher by 0.2 to 1.0. So the fastest rate at 250 °C moved over a hundredfold on 17 of 75 faces. Both searches share their potentials and their rules for sites, and can miss the same path. These are calculated steps on ideal slabs, and no forecast of whether or where a film grows, even where the methods agree. A rule that we built on such steps called 22 of 50 published cases of selective deposition rightly (44%), where always saying “no selectivity” gets 25."], "members": [{"member": "AcOH [acetic acid]", "r²SCAN+rVV10": -0.45, "rev-vdW-DF2": -0.36, "optB88-vdW": -0.55}, {"member": "EtOH [ethanol]", "r²SCAN+rVV10": -0.55, "rev-vdW-DF2": -0.46, "optB88-vdW": -0.71}, {"member": "Hacac [acetylacetone (enol)]", "r²SCAN+rVV10": -0.59, "rev-vdW-DF2": -0.37, "optB88-vdW": -0.66}, {"member": "hexyne [3-hexyne]", "r²SCAN+rVV10": -0.6, "rev-vdW-DF2": -0.51, "optB88-vdW": -0.7}, {"member": "pyridine", "r²SCAN+rVV10": -0.61, "rev-vdW-DF2": -0.52, "optB88-vdW": -0.71}]}, {"quantity": "the energy of the fastest reaction's top on the full layer, from the reactants, in eV", "methods_and_checks": ["Plane-wave PAW DFT on slabs in the DFT code. Learned potentials proposed the structures, r²SCAN+rVV10 converged them, and any other method is a single point on those. Energies have no zero-point terms. Each member has the fastest of its searched reactions, by transition-state theory at 250 °C and 10 Pa, so the sort can change along the series. A product can fall back until its by-product leaves, or until a further step uses it up, which is assumed to take a second. An H atom that splits off an arriving molecule on a metal is assumed not to return. The layer is one packing in a small periodic cell, on an ideal slab, and a missing molecule repeats in every cell. A real layer has a range of gaps, and boundaries and dirt, and can spread aside to make room. A co-reactant can also change it, as by hydrolysing a silane's remaining ligands. So these numbers don't say whether a real film grows. No barrier in a layer has been checked against a measurement. Forty cases on layers were searched again, from another seed and with twice the effort. In r²SCAN+rVV10, 76 bound states moved by 0.06 eV on average (5% of the binding), and three were lower by 0.2 to 0.9 eV. 126 reactions' tops moved by 0.15 eV (13% of their mean distance from the gas's level): 12 were lower by 0.2 to 1.3 eV, and 14 higher by 0.2 to 1.0. So the fastest rate at 250 °C moved over a hundredfold on 17 of 75 faces. Both searches share their potentials and their rules for sites, and can miss the same path. These are calculated steps on ideal slabs, and no forecast of whether or where a film grows, even where the methods agree. A rule that we built on such steps called 22 of 50 published cases of selective deposition rightly (44%), where always saying “no selectivity” gets 25."], "members": [{"member": "AcOH [acetic acid]", "note": "The clean face's reaction RuCp₂ → Ru(C₅H₅)* + C₅H₅* wasn't searched here. The products of scission of one of its C–H bonds didn't keep their bonds as DFT relaxed them. The products of an attack at the O that anchors the inhibitor, with a ligand going to the face's Cu didn't keep their bonds as DFT relaxed them."}, {"member": "EtOH [ethanol]", "note": "RuCp₂ → C₁₀H₉Ru* + H*, by C–H scission. Somewhere on its path inhibitors have moved across the face, with no barrier calculated for that.", "r²SCAN+rVV10": 1.11, "rev-vdW-DF2": 1.37, "optB88-vdW": 1.15}, {"member": "Hacac [acetylacetone (enol)]", "note": "RuCp₂ → C₁₀H₉Ru* + H*, by C–H scission. Somewhere on its path inhibitors have moved across the face, with no barrier calculated for that.", "r²SCAN+rVV10": 0.89, "rev-vdW-DF2": 1.22, "optB88-vdW": 1.02}, {"member": "hexyne [3-hexyne]", "note": "RuCp₂ → C₁₀H₉Ru* + H*, by C–H scission. Somewhere on its path inhibitors have moved across the face, with no barrier calculated for that.", "r²SCAN+rVV10": 1.31, "rev-vdW-DF2": 1.59, "optB88-vdW": 1.44}, {"member": "pyridine", "note": "RuCp₂ → C₁₀H₉Ru* + H*, by C–H scission. Its top is a constrained structure, and no saddle. Somewhere on its path inhibitors have moved across the face, with no barrier calculated for that.", "r²SCAN+rVV10": 4.08, "rev-vdW-DF2": 4.21, "optB88-vdW": 4.01}]}, {"quantity": "the whole precursor's adsorption energy on the layer with one molecule missing, in eV", "methods_and_checks": ["Plane-wave PAW DFT on slabs in the DFT code. Learned potentials proposed the structures, r²SCAN+rVV10 converged them, and any other method is a single point on those. Energies have no zero-point terms. Each member has the fastest of its searched reactions, by transition-state theory at 250 °C and 10 Pa, so the sort can change along the series. A product can fall back until its by-product leaves, or until a further step uses it up, which is assumed to take a second. An H atom that splits off an arriving molecule on a metal is assumed not to return. The layer is one packing in a small periodic cell, on an ideal slab, and a missing molecule repeats in every cell. A real layer has a range of gaps, and boundaries and dirt, and can spread aside to make room. A co-reactant can also change it, as by hydrolysing a silane's remaining ligands. So these numbers don't say whether a real film grows. No barrier in a layer has been checked against a measurement. Forty cases on layers were searched again, from another seed and with twice the effort. In r²SCAN+rVV10, 76 bound states moved by 0.06 eV on average (5% of the binding), and three were lower by 0.2 to 0.9 eV. 126 reactions' tops moved by 0.15 eV (13% of their mean distance from the gas's level): 12 were lower by 0.2 to 1.3 eV, and 14 higher by 0.2 to 1.0. So the fastest rate at 250 °C moved over a hundredfold on 17 of 75 faces. Both searches share their potentials and their rules for sites, and can miss the same path. These are calculated steps on ideal slabs, and no forecast of whether or where a film grows, even where the methods agree. A rule that we built on such steps called 22 of 50 published cases of selective deposition rightly (44%), where always saying “no selectivity” gets 25."], "members": [{"member": "AcOH [acetic acid]", "r²SCAN+rVV10": -0.64, "rev-vdW-DF2": -0.5, "optB88-vdW": -0.74}, {"member": "EtOH [ethanol]", "r²SCAN+rVV10": -0.72, "rev-vdW-DF2": -0.48, "optB88-vdW": -0.76}, {"member": "Hacac [acetylacetone (enol)]", "r²SCAN+rVV10": -1.02, "rev-vdW-DF2": -0.84, "optB88-vdW": -1.12}, {"member": "hexyne [3-hexyne]", "r²SCAN+rVV10": -0.9, "rev-vdW-DF2": -0.74, "optB88-vdW": -0.99}, {"member": "pyridine", "r²SCAN+rVV10": -0.71, "rev-vdW-DF2": -0.53, "optB88-vdW": -0.81}]}, {"quantity": "the energy of the fastest reaction's top on the layer with one molecule missing, from the reactants, in eV", "methods_and_checks": ["Plane-wave PAW DFT on slabs in the DFT code. Learned potentials proposed the structures, r²SCAN+rVV10 converged them, and any other method is a single point on those. Energies have no zero-point terms. Each member has the fastest of its searched reactions, by transition-state theory at 250 °C and 10 Pa, so the sort can change along the series. A product can fall back until its by-product leaves, or until a further step uses it up, which is assumed to take a second. An H atom that splits off an arriving molecule on a metal is assumed not to return. The layer is one packing in a small periodic cell, on an ideal slab, and a missing molecule repeats in every cell. A real layer has a range of gaps, and boundaries and dirt, and can spread aside to make room. A co-reactant can also change it, as by hydrolysing a silane's remaining ligands. So these numbers don't say whether a real film grows. No barrier in a layer has been checked against a measurement. Forty cases on layers were searched again, from another seed and with twice the effort. In r²SCAN+rVV10, 76 bound states moved by 0.06 eV on average (5% of the binding), and three were lower by 0.2 to 0.9 eV. 126 reactions' tops moved by 0.15 eV (13% of their mean distance from the gas's level): 12 were lower by 0.2 to 1.3 eV, and 14 higher by 0.2 to 1.0. So the fastest rate at 250 °C moved over a hundredfold on 17 of 75 faces. Both searches share their potentials and their rules for sites, and can miss the same path. These are calculated steps on ideal slabs, and no forecast of whether or where a film grows, even where the methods agree. A rule that we built on such steps called 22 of 50 published cases of selective deposition rightly (44%), where always saying “no selectivity” gets 25."], "members": [{"member": "AcOH [acetic acid]", "note": "RuCp₂ → C₁₀H₉Ru* + H*, by C–H scission. Somewhere on its path inhibitors have moved across the face, with no barrier calculated for that.", "r²SCAN+rVV10": 1.74, "rev-vdW-DF2": 2.22, "optB88-vdW": 2.02}, {"member": "EtOH [ethanol]", "note": "RuCp₂ → C₁₀H₉Ru* + H*, by C–H scission. Somewhere on its path inhibitors have moved across the face, with no barrier calculated for that.", "r²SCAN+rVV10": 0.93, "rev-vdW-DF2": 1.25, "optB88-vdW": 1.12}, {"member": "Hacac [acetylacetone (enol)]", "note": "RuCp₂ → C₁₀H₉Ru* + H*, by C–H scission. Somewhere on its path inhibitors have moved across the face, with no barrier calculated for that.", "r²SCAN+rVV10": 0.33, "rev-vdW-DF2": 0.64, "optB88-vdW": 0.47}, {"member": "hexyne [3-hexyne]", "note": "RuCp₂ → C₁₀H₉Ru* + H*, by C–H scission. Somewhere on its path inhibitors have moved across the face, with no barrier calculated for that.", "r²SCAN+rVV10": 0.43, "rev-vdW-DF2": 0.7, "optB88-vdW": 0.55}, {"member": "pyridine", "note": "RuCp₂ → C₁₀H₉Ru* + H*, by C–H scission.", "r²SCAN+rVV10": 1.16, "rev-vdW-DF2": 1.47, "optB88-vdW": 1.28}]}]}